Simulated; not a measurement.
{"formula": "V7P4", "space_group": "C2/m", "property": "Bader charges", "method": {"name": "r²SCAN, with Bader's analysis of the density", "program": "our DFT code", "known_error": "In our tests on over 100 crystals, our DFT code's and VASP's mean charges of an element differed by 0.01 e in the median, and by about 0.3 e at most, in perchlorates, where our DFT code's match a calculation with all the electrons."}, "notes": ["Sites are numbered by element in the order of the structure's list, and are given only where an element's atoms differ by 0.05 e or more.", "A Bader charge is not an oxidation state: in a salt it's usually smaller, and in an alloy it also counts how the atoms share the space.", "Our own script averages the atoms' charges, and gives any maximum of the density on a bond between two like atoms of a non-metal or metalloid to those atoms.", "Electrons between the atoms, as in an electride, count as an atom's unless the density has a maximum there."], "structure": {"cell": {"a": 13.844, "b": 3.238, "c": 12.821, "beta": 104.61}, "sites": [["V", "2a", 0, 0, 0], ["V", "2d", 0, 0.5, 0.5], ["V", "4i", 0.002, 0, 0.6604], ["V", "4i", 0.1777, 0, 0.5419], ["V", "4i", 0.1954, 0, 0.3091], ["V", "4i", 0.2099, 0, 0.7956], ["V", "4i", 0.3373, 0, 0.0297], ["V", "4i", 0.4298, 0, 0.8284], ["P", "4i", 0.0627, 0, 0.8468], ["P", "4i", 0.176, 0, 0.1101], ["P", "4i", 0.3699, 0, 0.3377], ["P", "4i", 0.3721, 0, 0.603]], "relaxed_in": "r²SCAN", "starting_structure": "a guess, made by putting other elements into another crystal's structure, and relaxing or resizing it with learned potentials"}, "values": {"mean_charges_e": {"V": 0.92, "P": -1.61}, "charges_of_unlike_sites_e": {"V1": 0.81, "V2": 0.77, "V3": 0.96, "V4": 1.0, "V5": 0.79, "V6": 0.99, "V7": 0.99, "V8": 0.92, "P1": -1.45, "P2": -1.74, "P3": -1.54, "P4": -1.71}, "mean_basin_volumes_Å3": {"V": 10.2, "P": 17.0}}, "ground_state": {"method": "r²SCAN", "program": "our DFT code", "energy_above_hull_meV_per_atom": 0, "magnetic_order": "none"}, "run_times": {"this_property": ["Our DFT code, r²SCAN single point with Bader charges (22 atoms, 324 k-points): 43 s on 16 vCPUs (AMD EPYC)."]}}